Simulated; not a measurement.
{"step": "BHBr* → BH* + Br*", "face": "Mo(110)", "method": "r²SCAN+rVV10 single points in two plane-wave PAW programs, our DFT code and VASP 6.6.1 (at 600 eV, mostly on its GW or hard potentials, with real-space projectors and from a rough start in RPBE), on a saddle and the minima on its two sides, as rev-vdW-DF2 made them from a learned potential's path. They share the slab of 64 atoms, the k-mesh and the smearing. Both values are without spin, so that they can be compared. rev-vdW-DF2 found no moment at the saddle, though r²SCAN may have a lower, magnetic state. The minima needn't be the lowest states of the reactants and products, and a star marks what is adsorbed. This tests the programs, and says nothing of the functional's own error.", "bonded": {"before": "B to 4 Mo; H to 1 Mo; Br to 1 Mo", "top": "B to 4 Mo; H to 1 Mo; Br to 2 Mo", "after": "B to 3 Mo; H to 1 Mo; Br to 3 Mo"}, "top_above_the_minimum_before_it_eV": {"our DFT code": 0.067, "VASP": 0.069, "difference": "0.002 eV, of values near zero"}, "top_above_the_minimum_after_it_eV": {"our DFT code": 0.55, "VASP": 0.547, "difference": "0.003 eV, 0.5% of their mean size"}, "run_times": ["r²SCAN+rVV10 single point on a slab in our DFT code, with a search for lower electronic states, 3 runs (67 atoms): 124 to 168 s each on 16 vCPUs (AMD EPYC, Intel Xeon)."]}